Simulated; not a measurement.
{"reaction": "Al(CH3CH(CH3)O)(CH3)2 + BH3 → AlH(CH3CH(CH3)O)(CH3) + BH2CH3", "what": "Exchange of ligands in the gas: CH3 on Al changes places with H on the B of BH3.", "abbreviations": {"CH3CH(CH3)O": "isopropoxide"}, "about": "One reaction of two uncharged molecules in the gas. The first is a precursor for atomic layer or chemical vapour deposition, a fragment of one or the product of its earlier exchanges, and the other a co-reactant, etchant, by-product or radical that it may meet. Such reactions run where doses overlap, and are only analogues of those on a surface. The reaction was listed by rule, so the same pair may react faster in another way, and its molecules may never have been made. Each is taken as a monomer, though some, such as BH3 and many of Al's, dimerise. Formulas show which atoms are joined, and no multiple bonds.", "method": {"program": "PySCF 2.15.1, in Gaussian basis sets with density fitting. Elements beyond Kr have scalar-relativistic core potentials, and lighter ones no relativity.", "search": "The learned potential OrbMol-v2 searched each molecule's shapes, conformers and spins. It sought the path from random guesses with the bonds half made, and by drawing the free molecules together, and followed each saddle down on both sides. Isomers of one complex are taken to interconvert freely.", "structures": "The lowest few forms of each molecule and the lowest path's saddles were relaxed in ωB97X-D3(BJ), in def2-TZVP with def2-SVP on C and H. So were that path's intermediates, and the reactants' complex and the deepest one where the potential binds them by over 34 kJ/mol, in one whole spin. That functional also gave the harmonic vibrations (by finite differences), the dipoles, the Mayer bond orders and the Hirshfeld charges, whose free atoms are spherical, spin-restricted Hartree–Fock ones.", "energies": "Single points on those structures in def2-TZVPD, with no counterpoise correction. ωB97M-V is the main method, and each molecule has the spin that is lowest in it. Open shells are unrestricted, and so is a singlet saddle, pair's complex or molecule with a partly filled d shell, where ωB97X-D3(BJ) finds that lower. Those states were tested for stability only in that functional, from which the others start. The d⁰ molecules of Cr, Ru and Os were tested too, unless a doubt says otherwise, but are taken as open shells only where all four functionals prefer that by 8 kJ/mol or more, since exact exchange favours it. Other singlet molecules are restricted and untested. r²SCAN has no exact exchange, and usually puts barriers too low. Spin–orbit coupling is left out, but for the levels of free O, OH and halogen atoms, which are from separate first-order PBE0 runs in our DFT code.", "CCSD(T)": "On restricted Hartree–Fock orbitals with a frozen core, in def2-TZVPP, plus MP2's change on going to def2-QZVPP. It isn't extrapolated to a complete basis. Transition metals' outer s and p shells, and the d shells of Ga to Br and In to I, are correlated in these valence bases with no counterpoise correction, which overbinds their saddles and complexes (by up to 26 kJ/mol, or 39%, in a few tests in MP2).", "thermal_terms": "Ideal gases at 1 bar, of rigid rotors with unscaled harmonic vibrations, each in one conformer. The entropy of modes under about 100 cm⁻¹ is damped by Grimme's formula. All the methods share these terms.", "rates": "Transition-state theory from the free reactants over each saddle, with Eckart's tunnelling. That is in series with their meeting, as hard spheres 5 Å across, and with the products' parting, by detailed balance with such a meeting (or for a single product, with its falling apart at kT/h). They're forward rates, in the limit of high pressure, with any complex in a steady state. An error of 10 kJ/mol changes one eightfold at 300 °C. The shared entropies' error can be tenfold too, and isn't in the spread."}, "known_errors": ["Against measurements on small molecules, ωB97M-V missed three of our five marks. Its reaction enthalpies are off by 7 kJ/mol on average (8%) in 27 cases with no transition metal, which passed, and by 20 (24%) in 14 with one, which missed. Its 16 rates of abstraction are off threefold on average, which passed. Its 12 other rates are off twentyfold, and their changes between like cases by 106%, which missed. The worst are its only two of transition metals: Ti(NMe2)4 with NH3 is ten million times too slow, for no known reason, and Fe(CO)4 with H2, which changes spin, 20,000 times too fast. Its 20 activation energies are off by 7 kJ/mol (42%), which missed. In that order CCSD(T), which lacks that Ti case, is off by 6%, 16%, elevenfold, eightfold and 21%. Four more cases have no calculated rate. Nearly all the rates are of silanes and germanes, and none is of Mo, W, Ru, Rh or Ir, nor of an exchange between centres, a silylation, an addition to an oxo or a transfer of O.", "In 47 random cases with a rate, most of them small, a separate search from other random starts gave one over ten times higher in 1 (2%), by 300,000 times, and over ten times lower in 2.", "DFT refines only the potential's lowest saddle for a stage, unless that fails. "], "molecules": {"Al(CH3CH(CH3)O)(CH3)2": {"spin": "singlet", "reacting_bonds": ["Al–C 1.95 Å, order 1.08"], "charges_e": ["Al +0.61"], "dipole_D": 0.99, "symmetry_number": 1}, "BH3": {"spin": "singlet", "reacting_bonds": ["B–H 1.20 Å, order 0.98"], "charges_e": ["B +0.18"], "dipole_D": 0.0, "symmetry_number": 6}, "AlH(CH3CH(CH3)O)(CH3)": {"spin": "singlet", "reacting_bonds": ["Al–H 1.59 Å, order 0.96"], "charges_e": ["Al +0.58"], "dipole_D": 0.26, "symmetry_number": 1}, "BH2CH3": {"spin": "singlet", "reacting_bonds": ["B–C 1.56 Å, order 1.16"], "charges_e": ["B +0.18"], "dipole_D": 0.71, "symmetry_number": 1}}, "reaction_enthalpy_at_298_K_kJ_mol": {"ωB97M-V": -11.4, "PW6B95-D3(BJ)": -13.3, "PBE0-D3(BJ)": -14.4, "r²SCAN-D4": -13.0, "CCSD(T)": -8.3, "range": "6.1 kJ/mol, 50% of their mean size", "signs": "agree"}, "of_which_zero_point_kJ_mol": 2.1, "reaction_entropy_at_298_K_J_mol_K": 6.0, "ωB97M-V_reaction_free_energy_at_1_bar_kJ_mol": {"100 °C": -14.0, "200 °C": -15.0, "300 °C": -16.0, "400 °C": -17.0}, "paths": [{"whole_spin": "singlet", "tries": 112, "path": "The lowest found. A lower one may exist.", "stages": [{"no_barrier": "On the potential the free reactants can fall together into an intermediate with both the old and the new bonds with no barrier. ωB97X-D3(BJ) single points at 25 places on that approach, from +3 to -142 kJ/mol over those molecules in their lowest spins, show none over 4 kJ/mol, though one between two of them wouldn't show, and that functional and basis tend to bind more than ωB97M-V does."}, {"no_barrier": "On the potential the free products can fall together into an intermediate with both the old and the new bonds with no barrier. ωB97X-D3(BJ) single points at 25 places on that approach, from +3 to -137 kJ/mol over those molecules in their lowest spins, show none over 4 kJ/mol, though one between two of them wouldn't show, and that functional and basis tend to bind more than ωB97M-V does."}], "lowest_complexes_found": [{"what": "the reactants' complex", "enthalpy_over_the_free_reactants_at_298_K_kJ_mol": {"ωB97M-V": -152.1, "PW6B95-D3(BJ)": -160.3, "PBE0-D3(BJ)": -165.1, "r²SCAN-D4": -162.0, "range": "13.0 kJ/mol, 8% of their mean size", "signs": "agree"}, "entropy_at_298_K_J_mol_K": -174.8, "parting": ["Al–C 1.95 Å, order 1.15", "B–H 1.30 Å, order 0.60"], "forming": ["Al–H 1.79 Å, order 0.38", "B–C 3.55 Å, order 0.00"], "other_bonds_between_the_two": ["Al–B 2.32 Å, order 0.16", "O–B 1.55 Å, order 0.65"], "charge_on_the_first_reactants_atoms_e": 0.2}, {"what": "an intermediate with both the old and the new bonds", "enthalpy_over_the_free_reactants_at_298_K_kJ_mol": {"ωB97M-V": -122.4, "PW6B95-D3(BJ)": -134.7, "PBE0-D3(BJ)": -141.6, "r²SCAN-D4": -139.5, "range": "19.2 kJ/mol, 14% of their mean size", "signs": "agree"}, "entropy_at_298_K_J_mol_K": -179.5, "parting": ["Al–C 2.16 Å, order 0.42", "B–H 1.29 Å, order 0.53"], "forming": ["Al–H 1.73 Å, order 0.43", "B–C 1.70 Å, order 0.82"], "other_bonds_between_the_two": ["Al–B 2.17 Å, order 0.34"], "charge_on_the_first_reactants_atoms_e": 0.22}]}], "rates": {"no_saddle": "The methods enter only by the reaction's free energy, so their agreement says nothing of the rate's error.", "°C": [100, 200, 300, 400], "log10_rate_constant_cm3_per_molecule_and_s": {"hard spheres": [-9.2, -9.2, -9.1, -9.1]}, "ωB97M-V_log10_chance_per_collision": [0.0, 0.0, 0.0, 0.0], "ωB97M-V_limited_at_300_°C_by": "the reactants' meeting, so this is only a ceiling, and the need to line up can make the real rate far lower"}, "doubts": ["Some of these results are doubtful; see the notes after them."], "notes_on_the_results": {"doubts": ["At 100 °C and 1 bar a complex's free energy in ωB97M-V is 73 kJ/mol under both the free reactants' and the products'. So once collisions have cooled it the pair can be held there, and the products may come far more slowly than this rate, which counts only free reactants."]}, "run_times": ["search over shapes, conformers and spins, with the learned potential OrbMol-v2, 4 runs (4 to 20 atoms): 12 to 70 s each on 4 vCPUs (AMD EPYC, Intel Xeon).", "ωB97X-D3(BJ) relaxations and vibrations, and single points in four functionals, in PySCF, 2 runs (17 to 20 atoms): 554 to 726 s each on 8 vCPUs (AMD EPYC).", "ωB97X-D3(BJ) relaxations and vibrations, and single points in four functionals, in PySCF, 2 runs (4 to 7 atoms): 14 to 70 s each on 4 vCPUs (AMD EPYC, Intel Xeon).", "search for a reaction's path, with the learned potential OrbMol-v2 (24 atoms): 791 s on 16 vCPUs (AMD EPYC).", "ωB97X-D3(BJ) single points along a path, in PySCF, 2 runs (24 atoms): 309 to 385 s each on 8 vCPUs (AMD EPYC).", "ωB97X-D3(BJ) relaxation of a complex, its vibrations, and single points in four functionals, in PySCF, 2 runs (24 atoms): 1,486 to 1,759 s each on 8 vCPUs (Intel Xeon).", "CCSD(T) in a triple-zeta basis, and MP2 in that and a quadruple-zeta one, in PySCF, 2 runs (17 to 20 atoms): 1,003 to 2,099 s each on 16 vCPUs (AMD EPYC, Intel Xeon).", "CCSD(T) in a triple-zeta basis, and MP2 in that and a quadruple-zeta one, in PySCF, 2 runs (4 to 7 atoms): 5 to 24 s each on 4 vCPUs (AMD EPYC)."]}